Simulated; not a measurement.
{"series": "Adsorption of light diatomic gases on bare wurtzite ZnO(10-10)", "what_changes": "the molecule", "about": "These values are gathered from the members' own records, and the series may have further members that aren't given here. A pair of members is compared in the methods that have both. The methods disagree on it if two put it in opposite orders, each by more than any stated margin, and it's otherwise too close to tell if one is within that margin. Signs are counted likewise. A percentage is null where the mean size is within the margin. Agreement between methods doesn't show that they're right.", "quantities": [{"quantity": "adsorption energy, in eV", "methods_and_checks": ["Plane-wave PAW DFT, with one adsorbate in a periodic slab's cell. A learned potential proposed the poses, r²SCAN+rVV10 relaxed the best, and the other functionals took its lowest structure, which they relaxed again on metals and left as it was elsewhere, so another form may be lower in them. Each value is for the lowest structure found in which the adsorbate stays whole, counted from the clean slab and the free adsorbate, and is negative for binding. A member that reacted in every start, or in effect in its lowest structure, is missing. Reactions weren't searched for and no barrier was calculated, so a member with no remark on a lower product may be only metastable too. Members can also differ in their cell, as each one's coverage shows, and unlike surfaces in their slab's thickness and in how fully they're ended."], "members": [{"member": "H2", "note": "0.7 per nm²; H partly bonded to the surface's Zn at 2.16 Å", "r²SCAN+rVV10": -0.21, "rev-vdW-DF2": -0.15, "RPBE-D3": -0.19, "HSE06-D3": -0.2, "ωB97M-V": -0.2}, {"member": "N2", "note": "0.7 per nm²; N bonded to the surface's Zn at 2.32 Å", "r²SCAN+rVV10": -0.31, "rev-vdW-DF2": -0.22, "RPBE-D3": -0.19, "HSE06-D3": -0.27, "ωB97M-V": -0.28}, {"member": "CO", "note": "0.7 per nm²; C bonded to the surface's Zn at 2.10 Å", "r²SCAN+rVV10": -0.67, "rev-vdW-DF2": -0.57, "RPBE-D3": -0.53, "HSE06-D3": -0.55, "ωB97M-V": -0.5}, {"member": "NO", "note": "0.7 per nm²; N bonded to the surface's Zn at 2.21 Å; its class is unchecked against measurements", "r²SCAN+rVV10": -0.6, "rev-vdW-DF2": -0.54, "RPBE-D3": -0.49, "HSE06-D3": -0.4, "ωB97M-V": -0.38}, {"member": "O2", "note": "0.7 per nm²; O partly bonded to the surface's Zn at 2.40 Å; its class is unchecked against measurements", "r²SCAN+rVV10": -0.26, "rev-vdW-DF2": -0.16, "RPBE-D3": -0.13, "HSE06-D3": -0.14, "ωB97M-V": -0.19}], "agreement": {"margin": 0.05, "all methods": {"on_each_member's_sign": {"agree": 5, "disagree": 0}, "on_each_pair's_order": {"agree": 6, "disagree": 0, "too_close_to_tell": 4}}, "rev-vdW-DF2 against r²SCAN+rVV10": {"on_each_member's_sign": {"agree": 5, "disagree": 0}, "on_each_pair's_order": {"agree": 7, "disagree": 0, "too_close_to_tell": 3}, "mean_difference": 0.082, "mean_absolute_difference_as_percent_of_the_mean_size": 20.0, "mean_absolute_difference_in_changes_between_members_as_percent_of_their_mean_size": 9.5}, "RPBE-D3 against r²SCAN+rVV10": {"on_each_member's_sign": {"agree": 5, "disagree": 0}, "on_each_pair's_order": {"agree": 6, "disagree": 0, "too_close_to_tell": 4}, "mean_difference": 0.104, "mean_absolute_difference_as_percent_of_the_mean_size": 25.4, "mean_absolute_difference_in_changes_between_members_as_percent_of_their_mean_size": 20.6}, "HSE06-D3 against r²SCAN+rVV10": {"on_each_member's_sign": {"agree": 5, "disagree": 0}, "on_each_pair's_order": {"agree": 8, "disagree": 0, "too_close_to_tell": 2}, "mean_difference": 0.098, "mean_absolute_difference_as_percent_of_the_mean_size": 23.9, "mean_absolute_difference_in_changes_between_members_as_percent_of_their_mean_size": 36.5}, "ωB97M-V against r²SCAN+rVV10": {"on_each_member's_sign": {"agree": 5, "disagree": 0}, "on_each_pair's_order": {"agree": 8, "disagree": 0, "too_close_to_tell": 2}, "mean_difference": 0.1, "mean_absolute_difference_as_percent_of_the_mean_size": 24.4, "mean_absolute_difference_in_changes_between_members_as_percent_of_their_mean_size": 44.4}}}]}